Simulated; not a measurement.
{"property": "nucleation of a metal on a surface: a small cluster, flat against heaped", "metal": "Au", "atoms": 2, "substrate": "Cu(111)", "series": ["Au clusters on Cu(111), by the number of atoms", "Clusters of 2 atoms on Cu(111), by the metal", "Clusters of 2 Au atoms, by the substrate"], "slab": "The slab was cut from the bulk crystal, and its lowest 32 atoms are held. Its cell has 64 atoms.", "method": "Plane-wave PAW DFT, with a dipole correction, a 3×3 k-mesh and 0.15 eV of Gaussian smearing, from which the energies are extrapolated to none. r²SCAN+rVV10 (cutoff 450 eV) chose the structures. RPBE (420 eV) and PBEsol (420 eV) relaxed those again wherever they give a value, with no wider search. Each of these has its own lattice constant. In the DFT code each final energy had a search for lower electronic states with collinear spins, which doesn't try every magnetic order. There is no spin–orbit, zero-point or thermal term, and no vibrations were calculated. The free atom is in each method's lowest state, which needn't be the real atom's.", "search": "The learned potentials PET-MAD-S v1.6.0 and PET-OMat-S v1.0.0 (with D3) relaxed 200 random, grown and altered starts, and any that split or came within 4.3 Å of its periodic image was dropped. r²SCAN+rVV10 at 450 eV on a 2×2 k-mesh shifted off Γ began to relax 8 of their low structures, and went on with 5, of which 4 had the full settings. A potential also chose some of the relaxations' steps, but every structure here ends on DFT's own forces (at most 0.06 eV/Å, or 0.08 in the other relaxed methods).", "definitions": "A cluster is heaped if an atom sits on top of others, or stands over 1.2 Å above one and clearly further from the slab, so an upright one counts. Any other is called flat, and can be tilted, puckered or even three-dimensional. Either may be a saddle. One under which a bond of the slab has parted counts apart, as reacted. Reactions, alloying and defects weren't searched for. But for their difference, the energies are of the lower of flat and heaped, and a positive binding is a gain.", "known_errors": "This method missed our own marks against measurements. In r²SCAN+rVV10, dimers' binding on metals had a median error of 47% (0.09 eV; always guessing the measured median gives 34%), too strong in 6 of 14, with the right sign in 10 of 11 changes over 0.1 eV. Lone atoms' binding, nearly all on metals, had a median error of 26% (0.53 eV; always guessing the measured median gives 15%), too strong in 21 of 26, with the right sign in 48 of 62 changes over 0.1 eV. Whether the flat cluster of six is the lower gave the observed wetting in 50 of 59 pairs, and wrongly said 'wets' in 9 and 'does not wet' in 0, while guessing that metals alone are wetted gets 50. No nitride, silica or passivated face was among these. A search of twice the effort from another seed, on 25 random pairs of this sort, ended over 0.1 eV lower for 8 of 129 structures and as much higher for 1 (by at most 1.2 eV, or 11% of that one's binding against free atoms). It found 6 forms that the first hadn't, and missed 3. With a denser mesh (and a metal one layer thicker) or a wider sheet, the binding per atom of 12 clusters of four against free atoms moved by at most 0.09 eV (2%). Heaped less flat moved by at most 0.11 eV (10% of its mean size), but for one case whose new search missed the lowest heap, by 2.0 eV.", "energies_eV": {"heaped less flat, for the whole cluster (positive if flat is lower)": {"r²SCAN+rVV10": 1.69, "RPBE": 0.99, "PBEsol": 1.55}, "binding per atom, against lone adatoms": {"r²SCAN+rVV10": 0.04, "RPBE": -0.03, "PBEsol": 0.06}, "binding of the last atom, against a lone adatom": {"r²SCAN+rVV10": 0.08, "RPBE": -0.05, "PBEsol": 0.11}, "energy per atom over the bulk metal": {"r²SCAN+rVV10": 0.32, "RPBE": 0.03, "PBEsol": 0.35}, "binding per atom, against free atoms": {"r²SCAN+rVV10": 3.5, "RPBE": 2.43, "PBEsol": 3.38}}, "agreement_on_the_sign": {"heaped less flat, for the whole cluster (positive if flat is lower)": "all 3 methods agree", "binding per atom, against lone adatoms": "too close to tell, as a value is within 0.04 eV of zero"}, "structures_in_r²SCAN+rVV10": {"surface_cell_ang": [[10.07, 0.0], [5.04, 8.72]], "flat": {"shape": "a line", "raised_atoms": 0, "distances_between_neighbours_ang": [2.79], "each_atom's_nearest_in_the_slab_ang": ["Cu 2.50, Cu 2.50, Cu 2.58", "Cu 2.50, Cu 2.50, Cu 2.58"], "heights_over_the_clean_slab's_highest_atom_but_H_ang": [2.02, 2.02], "largest_move_of_a_slab_atom_but_H_ang": 0.07, "bader_charge_e": -0.57, "atoms'_Hirshfeld_moments_muB": [0.0, 0.0], "moment_of_the_cell_muB": 0.0, "work_function_eV": 4.7, "binding_within_the_cluster_lifted_off_and_frozen_eV": 2.07, "binding_of_that_frozen_cluster_to_the_slab_eV": 4.93, "distance_to_its_periodic_image_ang": 7.3, "atoms_from_its_middle_ang": ["Au -0.70 -1.21 0.00", "Au 0.70 1.21 0.00"], "nearest_slab_atoms_ang": ["Cu -2.01 -1.81 -2.04", "Cu 0.56 2.64 -2.04", "Cu 1.88 0.38 -2.05", "Cu 0.60 -1.82 -2.04", "Cu -0.72 0.42 -2.01", "Cu 3.07 2.58 -1.99", "Cu -0.70 -3.95 -1.99"]}, "heaped": {"shape": "a line", "raised_atoms": 1, "distances_between_neighbours_ang": [2.52], "each_atom's_nearest_in_the_slab_ang": ["Cu 4.63", "Cu 2.50, Cu 2.51, Cu 2.51"], "heights_over_the_clean_slab's_highest_atom_but_H_ang": [4.49, 2.0], "largest_move_of_a_slab_atom_but_H_ang": 0.04, "bader_charge_e": -0.41, "atoms'_Hirshfeld_moments_muB": [0.0, 0.0], "moment_of_the_cell_muB": 0.0, "work_function_eV": 5.36, "binding_within_the_cluster_lifted_off_and_frozen_eV": 2.46, "binding_of_that_frozen_cluster_to_the_slab_eV": 2.85, "distance_to_its_periodic_image_ang": 10.0, "atoms_from_its_middle_ang": ["Au 0.15 -0.11 1.24", "Au -0.15 0.11 -1.24"], "nearest_slab_atoms_ang": ["Cu 1.13 -0.62 -3.26", "Cu -1.45 -0.62 -3.26", "Cu -0.16 1.61 -3.26"]}}, "lone_adatom": {"binding_against_the_free_atom_eV": {"r²SCAN+rVV10": 3.46, "RPBE": 2.45, "PBEsol": 3.32}, "in_r²SCAN+rVV10": {"each_atom's_nearest_in_the_slab_ang": ["Cu 2.50, Cu 2.50, Cu 2.50"], "heights_over_the_clean_slab's_highest_atom_but_H_ang": [1.99], "largest_move_of_a_slab_atom_but_H_ang": 0.06, "bader_charge_e": -0.32, "atoms'_Hirshfeld_moments_muB": [0.0], "moment_of_the_cell_muB": 0.0, "work_function_eV": 4.73}}, "free_atom's_unpaired_electrons": {"r²SCAN+rVV10": 1.0, "RPBE": 1.0, "PBEsol": 1.0}, "bulk_metal_cohesive_energy_eV": {"r²SCAN+rVV10": 3.82, "RPBE": 2.46, "PBEsol": 3.73}, "clean_slab_in_r²SCAN+rVV10": {"work_function_eV": 4.93}, "run_times": ["search for a cluster's structures on the learned potential PET-MAD-S v1.6.0, 2 runs (65 to 66 atoms): 87 to 227 s each on 8 vCPUs (Intel Xeon).", "search for a cluster's structures on the learned potential PET-OMat-S v1.0.0, 2 runs (65 to 66 atoms): 44 to 78 s each on 8 vCPUs (Intel Xeon).", "r²SCAN+rVV10 points of a first look at a cluster (first steps chosen on PET-MAD-S v1.6.0, corrected to them), in the DFT code, 5 runs (65 to 66 atoms): 56 to 127 s each on 8 vCPUs (AMD EPYC, Intel Xeon).", "r²SCAN+rVV10 points of a first look at a cluster (first steps chosen on PET-OMat-S v1.0.0, corrected to them), in the DFT code, 7 runs (65 to 66 atoms): 55 to 187 s each on 8 vCPUs (AMD EPYC, Intel Xeon).", "r²SCAN+rVV10 points that relax a cluster, with the search for lower states (first steps chosen on PET-OMat-S v1.0.0, corrected to them), in the DFT code, 5 runs (65 to 66 atoms): 355 to 545 s each on 16 vCPUs (AMD EPYC).", "RPBE points that relax a cluster, with the search for lower states (first steps chosen on PET-OMat-S v1.0.0, corrected to them), in the DFT code, 2 runs (66 atoms): 176 to 213 s each on 16 vCPUs (AMD EPYC).", "PBEsol points that relax a cluster, with the search for lower states (first steps chosen on PET-OMat-S v1.0.0, corrected to them), in the DFT code, 2 runs (66 atoms): 208 to 222 s each on 16 vCPUs (AMD EPYC, Intel Xeon).", "r²SCAN+rVV10 single points of a cluster lifted off its slab, with the search for lower states, in the DFT code, 2 runs (2 atoms): 26 to 67 s each on 8 vCPUs (AMD EPYC, Intel Xeon).", "r²SCAN+rVV10 relaxation of a bulk metal in the DFT code, 2 runs (1 atoms): 8 s each on 8 vCPUs (AMD EPYC).", "r²SCAN+rVV10 relaxation of a clean slab (64 atoms): 299 s on 16 vCPUs (AMD EPYC).", "test of whether clusters break a slab's bonds, on the learned potential PET-MAD-S v1.6.0 (68 atoms): 140 s on 4 vCPUs (AMD EPYC).", "test of whether clusters break a slab's bonds, on the learned potential PET-OMat-S v1.0.0 (68 atoms): 79 s on 4 vCPUs (AMD EPYC).", "r²SCAN+rVV10 points that relax a cluster, with the search for lower states (first steps chosen on PET-MAD-S v1.6.0, corrected to them), in the DFT code (65 atoms): 377 s on 16 vCPUs (AMD EPYC).", "RPBE relaxation of a bulk metal in the DFT code, 2 runs (1 atoms): 6 to 7 s each on 8 vCPUs (AMD EPYC).", "RPBE relaxation of a clean slab, 2 runs (64 atoms): 15 to 170 s each on 16 vCPUs (AMD EPYC).", "RPBE points that relax a cluster, with the search for lower states (first steps chosen on PET-MAD-S v1.6.0, corrected to them), in the DFT code (65 atoms): 207 s on 16 vCPUs (AMD EPYC).", "PBEsol relaxation of a bulk metal in the DFT code, 2 runs (1 atoms): 7 s each on 8 vCPUs (AMD EPYC).", "PBEsol relaxation of a clean slab, 2 runs (64 atoms): 14 to 159 s each on 16 vCPUs (AMD EPYC).", "PBEsol points that relax a cluster, with the search for lower states (first steps chosen on PET-MAD-S v1.6.0, corrected to them), in the DFT code (65 atoms): 411 s on 16 vCPUs (Intel Xeon).", "r²SCAN+rVV10 single point of a clean slab, with the search for lower states, in the DFT code (64 atoms): 285 s on 16 vCPUs (AMD EPYC).", "r²SCAN+rVV10 states of a free atom in the DFT code (1 atoms): 21 s on 8 vCPUs (AMD EPYC).", "RPBE single point of a clean slab, with the search for lower states, in the DFT code (64 atoms): 152 s on 16 vCPUs (AMD EPYC).", "RPBE states of a free atom in the DFT code (1 atoms): 9 s on 8 vCPUs (AMD EPYC).", "PBEsol single point of a clean slab, with the search for lower states, in the DFT code (64 atoms): 147 s on 16 vCPUs (AMD EPYC).", "PBEsol states of a free atom in the DFT code (1 atoms): 10 s on 8 vCPUs (AMD EPYC)."]}